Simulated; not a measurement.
{"material": "Cmcm LaRh(111) on Fddd RuGa₂(111)", "family": "metals on semiconductors and insulators", "design": {"substrate": "RuGa2", "film": "LaRh", "fit": 1}, "method": "One abrupt interface between two stoichiometric slabs in vacuum, at 0 K, with the film strained to the substrate. Each crystal was relaxed beforehand in r²SCAN+rVV10 in VASP. The learned potential PET-MAD ranked its faces and endings, and with D3 chose the arrangement, and but for a ferromagnet set the film's thinning and inner displacements and each slab's far face, which DFT holds as they are. r²SCAN+rVV10 in our DFT code (PAW, 480 eV, dipole correction) relaxed up to 6 Å on each side of the interface, and the same atoms of each slab alone, for up to three pairs of endings. The values are those of the pair with the highest work of separation less what its two cuts cost in the potential. Band edges are those of the unstrained bulk crystals in HSE06, plus any spin–orbit shift from r²SCAN in VASP, lined up by the atoms' potentials in each slab's middle, and followed to the interface along any field there.", "check_against_measurements": {"summary": "The barriers were compared with published measurements on 249 pairs, whatever face was measured and with a pair's two barriers related by its measured gap, and were 0.45 eV off for electrons and 0.53 for holes (root mean square), with the largest misses on wide gaps. Their differences between two substrates under one metal beat predicting none, though for electrons only narrowly without the gaps of over 5 eV, but those between two metals on one substrate didn't: they were 0.44 eV off against 0.38, though 70% of those measured at 0.2 eV or more had the right sign. The works were compared with those of 62 pairs, mostly from liquid drops on ceramics or glass and then raised by 28% (the median by which the solid metals' calculated surface energies exceed their liquids' measured surface tensions), and were 0.76 J/m² too high on average, most of all on nitrides, SiC and diamond, and their differences were worse than predicting none (1.04 against 0.54 J/m²). The dipole is unchecked. Where two metals' barriers were calculated to differ by 0.65 eV or more, the measured difference was typically a third of that, so a ranking of metals is the calculation's, and may not hold in real contacts. The 25 electron barriers that were calculated at 0.6 eV or less, with 1.5 eV or more for holes, were 0.5 eV too low on average. About a fifth of the library was added after this comparison: most of its magnets, ordered alloys and semimetals, every crystal of over 24 atoms, and those with Pr, Nd or a noble gas. Eleven electron barriers with those metals, seven of them Cr's, were then 0.77 eV off, or 0.43 without Cr on BN, which was 2.2 eV too low. Three more were stopped unfinished.", "properties": {"electron barrier": {"bar": "missed, with an error in a change of substrate of 0.63 eV, against a bar of 0.40 and 1.31 for predicting no change", "least_change_taken_as_resolved": "0.65 eV"}, "hole barrier": {"bar": "missed, with an error in a change of substrate of 0.80 eV, against a bar of 0.40 and 1.71 for predicting no change", "least_change_taken_as_resolved": "0.8 eV"}}, "failed": {"a barrier's change between two metals on one substrate": "an error of 0.44 eV, against a bar of 0.40 and 0.38 for predicting no change", "work of separation": "an error in a change of 1.04 J/m², against a bar of 0.45 and 0.54 for predicting no change"}}, "known_limit": "Against measurements of liquid metals on crystals with a gap, this method's works of separation did worse than predicting no change. They are those of ideal, clean faces, and can be many times the measured ones, above all on diamond, SiC and nitrides.", "warnings": ["Nothing tests whether the two crystals would react, or whether this interface could be grown. Other faces, endings or oxygen contents can give very different values."], "caution": "Some of these results are doubtful; see the notes after them.", "substrate": {"formula": "RuGa2", "space_group": "Fddd", "lattice_lengths_A": [4.714, 8.158, 8.668], "face": "(111)", "cells_in_the_ending": 1, "outer_planes_before_relaxing": "Ga, RuGa at 1.1 Å, RuGa at 2.3 Å", "hse06_gap_eV": 0.59, "spin_orbit_coupling_included": true, "bare_ionisation_energy_eV": 4.32, "bare_electron_affinity_eV": 3.73}, "film": {"formula": "LaRh", "space_group": "Cmcm", "lattice_lengths_A": [3.966, 11.513, 4.098], "face": "(111)", "cells_in_the_ending": 1, "outer_planes_before_relaxing": "LaRh, LaRh at 0.8 Å, LaRh at 2.8 Å", "bare_work_function_eV": 2.77}, "fit": "2 cells of LaRh(111) on 3 of RuGa₂(111), with [1-10] along [01-1], in 67.7 Å² and 148 atoms; the film is strained by +2.4% and −2.3% in the plane and +0.0% along its normal", "values": {"electron_barrier_eV": 0.87, "hole_barrier_eV": -0.28, "work_of_separation_J_per_m2": 2.49, "shortest_distance_across_A": 2.42, "interface_dipole_eV": -1.84}, "standard_errors": {"electron_barrier_eV": 0.28, "hole_barrier_eV": 0.28}, "definitions": {"electron_barrier_eV": "The substrate's conduction edge less the Fermi level.", "hole_barrier_eV": "The Fermi level less the substrate's valence edge.", "work_of_separation_J_per_m2": "The energy to part the interface into two relaxed slabs, with the film still strained.", "shortest_distance_across_A": "The shortest distance between an atom of the substrate and one of the film.", "interface_dipole_eV": "How far joining raises the film's levels against the substrate's, from where a common vacuum level puts them.", "standard_errors": "Rough allowances for tied endings, a field in a slab or charge in r²SCAN's bands. They aren't statistical, and leave out the method's own error."}, "search": ["the learned potential PET-MAD, with D3's dispersion, relaxed 32 placings, and has a work of separation of 2.49 J/m² for this one", "RuGa₂ ends, before relaxing and in one cell of its face, in Ga, RuGa at 1.1 Å, RuGa at 2.3 Å", "LaRh ends, before relaxing and in one cell of its face, in LaRh, LaRh at 0.8 Å, LaRh at 2.8 Å"], "other_endings": [], "bonding": "shortest distance across 2.42 Å (Rh–Ga, the film's atom first); contacts within 1.17 times their covalent radii and 0.7 Å of both atoms' shortest: Rh–Ga 8.9 per nm² at 2.42–2.71 Å, La–Ru 4.4 per nm² at 2.63–3.54 Å, Rh–Ru 1.5 per nm² at 2.87 Å, La–Ga 4.4 per nm² at 3.05–3.23 Å", "structure": {"cell_A": [[-3.532, 4.791, 0.0], [-10.601, -4.791, 0.0], [0.0, 0.0, 48.0]], "symbols": "Ga Ga Ru Ru Ga Ga Ga Ga Ru Ru Ga Ga Ga Ga Ru Ru Ga Ga Ga Ga Ru Ru Ga Ga Ga Ga Ru Ru Ga Ga Ga Ga Ru Ru Ga Ga Ga Ga Ru Ru Ga Ga Ga Ga Ru Ru Ga Ga Ga Ga Ru Ru Ga Ga Ga Ga Ru Ru Ga Ga Ga Ga Ru Ru Ga Ga Ga Ga Ru Ru Ga Ga Ga Ga Ru Ru Ga Ga Ga Ga Ru Ru Ga Ga Ga Ga Ru Ru Ga Ga Ga Ga Ru Ru Ga Ga Ga Ga Ru Ru Ga Ga Ga Ga Ru Ru Ga Ga Rh La La Rh Rh La La Rh Rh La La Rh Rh La La Rh Rh La La Rh Rh La La Rh Rh La La Rh Rh La La Rh Rh La La Rh Rh La La Rh", "substrate_atoms": 108, "positions_from_the_learned_potential_A": [[-7.04, 3.11, 6.78], [-5.57, 0.53, 7.37], [-4.69, 2.87, 7.81], [-3.51, -0.05, 8.85], [-7.03, 2.15, 9.09], [-4.7, 4.22, 9.93], [-4.66, 1.66, 10.28], [-3.5, -1.17, 11.2], [-7.04, 1.07, 11.54], [-4.7, 3.03, 12.43], [-4.72, 0.5, 12.73], [-7.07, 2.46, 13.65], [-2.33, -0.09, 13.98], [-4.68, 1.87, 14.9], [-4.7, -0.67, 15.2], [-7.06, 1.3, 16.12], [-5.9, 3.55, 16.42], [-4.72, 0.72, 17.35], [-4.69, -1.83, 17.67], [-7.04, 0.13, 18.6], [-5.88, 2.39, 18.89], [-4.7, -0.44, 19.82], [-8.25, 1.81, 20.12], [-2.37, -1.02, 21.04], [-5.87, 1.22, 21.37], [-4.69, -1.61, 22.29], [-8.24, 0.65, 22.59], [-5.88, 2.61, 23.46], [-5.9, 0.11, 23.89], [-8.27, 1.99, 24.72], [-3.5, -0.57, 25.07], [-5.83, 1.41, 26.36], [-4.73, 3.72, 26.29], [-8.19, 0.79, 27.08], [-3.7, -1.54, 27.55], [-6.26, -0.48, 28.55], [-2.33, 3.11, 6.78], [-0.86, 0.53, 7.37], [-10.58, -1.92, 7.81], [-12.93, -0.05, 8.85], [-2.32, 2.15, 9.09], [-10.59, -0.57, 9.93], [-10.55, -3.13, 10.28], [-12.92, -1.17, 11.2], [-2.33, 1.07, 11.54], [-10.59, -1.76, 12.43], [-10.61, -4.29, 12.73], [-2.36, 2.46, 13.65], [-11.75, -0.09, 13.98], [-10.57, -2.92, 14.9], [-3.52, 4.13, 15.2], [-2.35, 1.3, 16.12], [-11.79, -1.24, 16.42], [-10.61, -4.07, 17.35], [-3.51, 2.96, 17.67], [-2.33, 0.13, 18.6], [-11.77, -2.4, 18.89], [-3.53, 4.35, 19.82], [-3.54, 1.81, 20.12], [-11.79, -1.02, 21.04], [-1.15, 1.22, 21.37], [-3.51, 3.18, 22.29], [-3.53, 0.65, 22.59], [-11.78, -2.18, 23.47], [-1.23, 0.06, 23.79], [-3.66, 2.01, 24.74], [-13.0, -0.51, 24.95], [-1.16, 1.43, 25.9], [-10.65, -1.08, 26.18], [-3.47, 0.89, 27.13], [-2.46, 3.15, 27.26], [-1.15, 0.83, 28.4], [-8.22, -1.68, 6.78], [-10.28, 0.53, 7.37], [-5.87, -1.92, 7.81], [-8.22, -0.05, 8.85], [-8.21, -2.64, 9.09], [-5.87, -0.57, 9.93], [-9.37, 1.66, 10.28], [-8.21, -1.17, 11.2], [-11.75, 1.07, 11.54], [-5.88, -1.76, 12.43], [-9.43, 0.5, 12.73], [-8.25, -2.33, 13.65], [-7.04, -0.09, 13.98], [-9.39, 1.87, 14.9], [-9.41, -0.67, 15.2], [-8.24, -3.5, 16.12], [-7.08, -1.24, 16.42], [-9.43, 0.72, 17.35], [-9.4, -1.83, 17.67], [-11.75, 0.13, 18.6], [-7.06, -2.4, 18.89], [-9.42, -0.44, 19.82], [-9.43, -2.98, 20.12], [-7.08, -1.02, 21.04], [-10.58, 1.22, 21.37], [-9.4, -1.61, 22.29], [-9.42, -4.14, 22.59], [-7.05, -2.18, 23.45], [-10.61, 0.12, 23.88], [-9.4, -2.77, 24.72], [-8.21, -0.57, 25.02], [-10.57, 1.44, 26.31], [-5.86, -1.14, 26.2], [-9.47, -3.93, 27.1], [-8.56, -1.63, 27.52], [-11.23, -0.28, 28.53], [-10.79, -1.22, 40.62], [-8.0, 0.04, 41.22], [-9.14, -3.44, 41.03], [-6.62, -2.17, 40.58], [-7.76, 1.94, 38.83], [-10.2, 0.45, 38.5], [-6.32, -0.62, 38.1], [-8.81, -2.2, 38.36], [-6.81, -3.06, 36.13], [-7.49, 2.42, 36.0], [-9.17, -1.02, 35.4], [-6.32, -0.34, 35.26], [-4.15, -1.11, 33.3], [-6.58, -2.77, 33.3], [-6.35, 1.1, 32.59], [-8.62, -0.6, 32.75], [-6.29, -1.12, 30.92], [-3.58, -0.29, 30.46], [-8.67, 1.26, 29.75], [-5.74, 1.92, 28.98], [-5.49, 1.18, 40.62], [-2.7, 2.44, 41.22], [-3.83, -1.05, 41.03], [-1.32, 0.23, 40.58], [-13.06, -0.45, 38.83], [-4.9, 2.85, 38.5], [-11.62, -3.02, 38.1], [-3.5, 0.2, 38.36], [-1.51, -0.66, 36.13], [-12.79, 0.02, 36.0], [-3.86, 1.37, 35.4], [-11.62, -2.73, 35.26], [-9.44, -3.56, 33.32], [-1.3, -0.37, 33.37], [-11.77, -1.48, 32.89], [-3.55, 1.76, 32.66], [-1.13, 1.03, 30.92], [-9.13, -2.69, 30.48], [-3.51, 3.18, 30.03], [-10.74, -0.1, 30.92]], "relaxed_positions_A": [[-7.04, 3.11, 6.78], [-5.57, 0.53, 7.37], [-4.69, 2.87, 7.81], [-3.51, -0.05, 8.85], [-7.03, 2.15, 9.09], [-4.7, 4.22, 9.93], [-4.66, 1.66, 10.28], [-3.5, -1.17, 11.2], [-7.04, 1.07, 11.54], [-4.7, 3.03, 12.43], [-4.72, 0.5, 12.73], [-7.07, 2.46, 13.65], [-2.33, -0.09, 13.98], [-4.68, 1.87, 14.9], [-4.7, -0.67, 15.2], [-7.06, 1.3, 16.12], [-5.9, 3.55, 16.42], [-4.72, 0.72, 17.35], [-4.69, -1.83, 17.67], [-7.04, 0.13, 18.6], [-5.88, 2.39, 18.89], [-4.7, -0.44, 19.82], [-8.25, 1.81, 20.12], [-2.37, -1.02, 21.04], [-5.87, 1.22, 21.37], [-4.69, -1.61, 22.29], [-8.24, 0.65, 22.59], [-5.88, 2.61, 23.49], [-5.88, 0.1, 23.87], [-8.25, 2.04, 24.69], [-3.49, -0.53, 25.05], [-5.83, 1.43, 26.21], [-4.73, 3.74, 26.29], [-8.18, 0.84, 27.1], [-3.64, -1.53, 27.49], [-6.19, -0.33, 28.54], [-2.33, 3.11, 6.78], [-0.86, 0.53, 7.37], [-10.58, -1.92, 7.81], [-12.93, -0.05, 8.85], [-2.32, 2.15, 9.09], [-10.59, -0.57, 9.93], [-10.55, -3.13, 10.28], [-12.92, -1.17, 11.2], [-2.33, 1.07, 11.54], [-10.59, -1.76, 12.43], [-10.61, -4.29, 12.73], [-2.36, 2.46, 13.65], [-11.75, -0.09, 13.98], [-10.57, -2.92, 14.9], [-3.52, 4.13, 15.2], [-2.35, 1.3, 16.12], [-11.79, -1.24, 16.42], [-10.61, -4.07, 17.35], [-3.51, 2.96, 17.67], [-2.33, 0.13, 18.6], [-11.77, -2.4, 18.89], [-3.53, 4.35, 19.82], [-3.54, 1.81, 20.12], [-11.79, -1.02, 21.04], [-1.15, 1.22, 21.37], [-3.51, 3.18, 22.29], [-3.53, 0.65, 22.59], [-11.76, -2.18, 23.5], [-1.21, 0.07, 23.79], [-3.61, 2.04, 24.73], [-12.95, -0.5, 24.97], [-1.15, 1.46, 25.91], [-10.6, -1.09, 26.23], [-3.47, 0.92, 27.15], [-2.49, 3.17, 27.28], [-1.15, 0.73, 28.36], [-8.22, -1.68, 6.78], [-10.28, 0.53, 7.37], [-5.87, -1.92, 7.81], [-8.22, -0.05, 8.85], [-8.21, -2.64, 9.09], [-5.87, -0.57, 9.93], [-9.37, 1.66, 10.28], [-8.21, -1.17, 11.2], [-11.75, 1.07, 11.54], [-5.88, -1.76, 12.43], [-9.43, 0.5, 12.73], [-8.25, -2.33, 13.65], [-7.04, -0.09, 13.98], [-9.39, 1.87, 14.9], [-9.41, -0.67, 15.2], [-8.24, -3.5, 16.12], [-7.08, -1.24, 16.42], [-9.43, 0.72, 17.35], [-9.4, -1.83, 17.67], [-11.75, 0.13, 18.6], [-7.06, -2.4, 18.89], [-9.42, -0.44, 19.82], [-9.43, -2.98, 20.12], [-7.08, -1.02, 21.04], [-10.58, 1.22, 21.37], [-9.4, -1.61, 22.29], [-9.42, -4.14, 22.59], [-7.04, -2.18, 23.47], [-10.6, 0.12, 23.87], [-9.38, -2.76, 24.72], [-8.19, -0.55, 24.99], [-10.53, 1.42, 26.24], [-5.85, -1.12, 26.22], [-9.45, -3.92, 27.13], [-8.43, -1.62, 27.43], [-11.23, -0.3, 28.53], [-10.5, -1.08, 40.77], [-7.71, 0.18, 41.37], [-8.84, -3.3, 41.18], [-6.33, -2.03, 40.73], [-7.47, 2.08, 38.98], [-9.91, 0.59, 38.66], [-6.03, -0.48, 38.25], [-8.51, -2.06, 38.51], [-6.51, -2.92, 36.28], [-7.2, 2.56, 36.15], [-8.87, -0.88, 35.55], [-6.03, -0.2, 35.41], [-4.1, -1.08, 33.36], [-6.48, -2.72, 33.34], [-6.4, 1.05, 32.66], [-8.73, -0.56, 32.61], [-6.54, -1.18, 30.82], [-3.65, -0.32, 30.46], [-8.72, 1.3, 29.62], [-5.51, 2.03, 28.84], [-5.2, 1.32, 40.77], [-2.41, 2.58, 41.37], [-3.54, -0.91, 41.18], [-1.03, 0.37, 40.73], [-12.77, -0.31, 38.98], [-4.61, 2.99, 38.66], [-11.33, -2.88, 38.25], [-3.21, 0.34, 38.51], [-1.21, -0.52, 36.28], [-12.5, 0.16, 36.15], [-3.57, 1.51, 35.55], [-11.33, -2.59, 35.41], [-9.31, -3.51, 33.32], [-1.2, -0.37, 33.44], [-11.67, -1.47, 32.98], [-3.51, 1.72, 32.71], [-1.3, 1.02, 30.86], [-9.25, -2.62, 30.39], [-3.44, 3.24, 30.17], [-10.89, 0.07, 30.9]], "largest_force_eV_per_A": 0.068}, "notes_on_the_results": {"warnings": ["Alone, the slab of RuGa₂ has states deep in its gap, as a face that isn't fully reconstructed does. Its bare levels, the dipole and the work may therefore be far from a real surface's.", "The Fermi level has reached r²SCAN's own valence band, whose carriers hold it back, so the barriers are less sure. The edges are read just behind the relaxed atoms.", "A negative barrier's size isn't reliable, since the edges were corrected after the charge had settled, and the k-mesh misses the band's extremum. It means that there is little or no barrier, and that the other is about the gap.", "The interface has rearranged, moving an atom of Rh in LaRh by 1.9 Å. The work includes that, and another search could end elsewhere."]}, "run_times": ["structure search with the learned potential PET-MAD and D3 (148 atoms): 254 s on 16 vCPUs (AMD EPYC).", "r²SCAN+rVV10 potentials and edges of a bulk crystal in our DFT code (6 atoms): 5 s on 16 vCPUs (AMD EPYC).", "HSE06 band edges of a bulk crystal in our DFT code (6 atoms): 21 s on 16 vCPUs (AMD EPYC).", "r²SCAN+rVV10 relaxation of a slab in our DFT code, 3 runs (40 to 148 atoms): 67 to 1,198 s each on 16 vCPUs (AMD EPYC, Intel Xeon).", "r²SCAN+rVV10 single point of a slab in our DFT code (148 atoms): 285 s on 60 vCPUs (AMD EPYC).", "r²SCAN+rVV10 single point of a slab in our DFT code, 2 runs (40 to 108 atoms): 54 to 292 s each on 16 vCPUs (AMD EPYC)."]}